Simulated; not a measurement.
{"material": "R-3m Bi₂Te₂Se(0001) on R-3m Sb₂Te₃(0001)", "family": "junctions of semiconductors and insulators", "design": {"substrate": "Sb2Te3", "film": "Bi2Te2Se", "fit": 1}, "method": "One abrupt interface between two stoichiometric slabs in vacuum, at 0 K, with the film strained to the substrate. Indices are on the axes of each space group's standard setting. Each crystal was relaxed beforehand in r²SCAN+rVV10 in VASP. The learned potential PET-MAD ranked its faces and endings, and with D3 chose the arrangement, and but for magnetic metals and some other magnets set the film's thinning and inner displacements and each slab's far face, which DFT holds as they are. r²SCAN+rVV10 in our DFT code (PAW, 480 eV, dipole correction) relaxed up to 6 Å on each side of the interface, and the same atoms of each slab alone, for up to three pairs of endings. The values are those of the pair with the highest work of separation less the cost of its two cuts, which is the potential's less what the bare slabs gain in DFT. Band edges are those of the unstrained bulk crystals in HSE06, plus any spin–orbit shift, lined up by the atoms' potentials in each slab's middle, and followed to the interface along any field there. The spin–orbit shifts of Sb₂Te₃ and Bi₂Te₂Se are HSE06's own, on that build. They're how far the whole zone's edges move, against the mean potential, when the coupling is turned on.", "check_against_measurements": {"summary": "The valence offsets were compared with published measurements on 103 pairs, whatever face was measured, and the conduction offsets on 40, many of them derived from measured gaps. They were 0.91 and 0.93 eV off (root mean square). Half of the valence offsets were within 0.38 eV, but 19 missed by over 1 eV, and the worst by 3.9 eV. Sorted afterwards, those with a face that is said to be made neutral by a partly filled plane, or with a warning of a field, did no better than predicting no change, and those with a gap of over 6 eV were about 1.2 eV off. The work and the dipole are unchecked. About a fifth of the library was added after this comparison: most of its magnets, ordered alloys and semimetals, every crystal of over 24 atoms, and those with Pr, Nd or a noble gas.", "properties": {"valence offset": {"bar": "missed, with a mean error in a change of 0.92 eV, against a bar of 0.35 and 1.76 for predicting no change", "least_change_taken_as_resolved": "0.95 eV"}, "conduction offset": {"bar": "missed, with a mean error in a change of 0.70 eV, against a bar of 0.35 and 1.42 for predicting no change", "least_change_taken_as_resolved": "0.95 eV"}}}, "known_limit": "Our DFT code often warns that a k-mesh, which is shifted off Γ, lacks the crystal's symmetry. For 107 bulk crystals with that warning, the HSE06 gaps were within 0.1 eV of VASP's. Its effect on the slabs is untested.", "warnings": ["Nothing tests how far the two crystals would react in time, or whether this interface could be grown. Other faces, endings or oxygen contents can give very different values."], "caution": "Some of these results are doubtful; see the notes after them.", "substrate": {"formula": "Sb2Te3", "space_group": "R-3m", "lattice_lengths_A": [4.282, 4.282, 31.137], "face": "(0001)", "cells_in_the_ending": 1, "outer_planes_before_relaxing": "Te, Sb at 1.7 Å", "on_the_relaxed_bare_face": "each element's outermost atom lies at a depth of 0.0 Å for Te and 1.7 Å for Sb", "hse06_gap_eV": null, "r2scan_rvv10_gap_without_spin_orbit_coupling_eV": 0.32, "spin_orbit_coupling_included": true, "bare_ionisation_energy_eV": null, "bare_electron_affinity_eV": null}, "film": {"formula": "Bi2Te2Se", "space_group": "R-3m", "lattice_lengths_A": [4.306, 4.306, 30.945], "face": "(0001)", "cells_in_the_ending": 1, "outer_planes_before_relaxing": "Te, Bi at 1.8 Å", "on_the_relaxed_bare_face": "each element's outermost atom lies at a depth of 0.0 Å for Te, 1.8 Å for Bi and 3.6 Å for Se", "note": "The lattice lengths are the unstrained crystal's, and the bare levels the strained film's.", "hse06_gap_eV": 0.24, "r2scan_rvv10_gap_without_spin_orbit_coupling_eV": 0.54, "spin_orbit_coupling_included": true, "bare_ionisation_energy_eV": 5.41, "bare_electron_affinity_eV": 5.17}, "fit": "1 cell of Bi₂Te₂Se(0001) on 1 of Sb₂Te₃(0001), with [2-1-10] along [1-210], in 15.9 Å² and 30 atoms; the film is strained by −0.6% and −0.6% in the plane and +1.6% along its normal", "values": {"valence_offset_eV": null, "conduction_offset_eV": null, "work_of_separation_J_per_m2": 0.32, "shortest_distance_across_A": 3.92, "interface_dipole_eV": null, "alignment": null}, "standard_errors": {}, "definitions": {"valence_offset_eV": "The film's valence edge less the substrate's.", "conduction_offset_eV": "The film's conduction edge less the substrate's.", "work_of_separation_J_per_m2": "The energy to part the interface into two relaxed slabs, with the film still strained.", "shortest_distance_across_A": "The shortest distance between an atom of the substrate and one of the film.", "interface_dipole_eV": "How far joining raises the film's levels against the substrate's, from where a common vacuum level puts them."}, "search": ["the learned potential PET-MAD, with D3's dispersion, relaxed 32 placings, and has a work of separation of 0.33 J/m² for this one", "Sb₂Te₃ ends, before relaxing and in one cell of its face, in Te, Sb at 1.7 Å", "Bi₂Te₂Se ends, before relaxing and in one cell of its face, in Te, Bi at 1.8 Å"], "other_endings": [], "bonding": "shortest distance across 3.92 Å (Te–Te, the film's atom first); contacts within 1.17 times their covalent radii and 0.7 Å of both atoms' shortest: none", "structure": {"cell_A": [[4.282, 0.0, 0.0], [-2.141, 3.708, 0.0], [0.0, 0.0, 76.8]], "symbols": "Te Sb Te Sb Te Te Sb Te Sb Te Te Sb Te Sb Te Te Bi Se Bi Te Te Bi Se Bi Te Te Bi Se Bi Te", "substrate_atoms": 15, "positions_from_the_learned_potential_A": [[0.0, 0.0, 8.74], [2.15, 1.24, 10.43], [0.0, 2.47, 12.4], [2.14, 3.71, 14.37], [2.14, 1.24, 16.07], [0.0, 2.47, 19.1], [0.0, 0.0, 20.8], [2.14, 1.24, 22.78], [-0.0, 2.47, 24.75], [2.14, 3.71, 26.45], [2.14, 1.24, 29.48], [0.0, 2.47, 31.18], [2.14, 3.7, 33.16], [2.13, 1.23, 35.13], [-0.01, 2.47, 36.83], [-0.02, 2.48, 68.06], [2.12, 1.24, 66.29], [2.12, 3.71, 64.43], [-0.02, 2.47, 62.58], [2.12, 1.23, 60.81], [2.12, 3.7, 57.59], [-0.02, 2.47, 55.82], [2.12, 1.23, 53.96], [2.12, 3.7, 52.11], [-0.02, 2.47, 50.33], [2.12, 1.23, 47.11], [2.12, 3.7, 45.34], [-0.01, 2.47, 43.49], [2.13, 1.23, 41.64], [2.14, 3.71, 39.87]], "relaxed_positions_A": [[0.0, 0.0, 8.74], [2.15, 1.24, 10.43], [0.0, 2.47, 12.4], [2.14, 3.71, 14.37], [2.14, 1.24, 16.07], [0.0, 2.47, 19.1], [0.0, 0.0, 20.8], [2.14, 1.24, 22.78], [0.0, 2.47, 24.75], [2.14, 3.71, 26.45], [2.14, 1.24, 29.48], [0.0, 2.47, 31.18], [2.14, 3.7, 33.16], [2.13, 1.23, 35.13], [-0.01, 2.47, 36.83], [-0.02, 2.48, 68.06], [2.12, 1.24, 66.29], [2.12, 3.71, 64.43], [-0.02, 2.47, 62.58], [2.12, 1.23, 60.81], [2.12, 3.7, 57.59], [-0.02, 2.47, 55.82], [2.12, 1.23, 53.96], [2.12, 3.7, 52.11], [-0.02, 2.47, 50.33], [2.12, 1.23, 47.11], [2.12, 3.7, 45.34], [-0.01, 2.47, 43.49], [2.13, 1.23, 41.64], [2.14, 3.71, 39.87]], "largest_force_eV_per_A": 0.048}, "notes_on_the_results": {"warnings": ["Over the whole zone, and with spin–orbit coupling, HSE06 leaves Sb₂Te₃ next to no gap, so it has no band edges to line up.", "Spin–orbit coupling may close or invert Bi₂Te₂Se's gap, so its edges may be out by a few tenths of an eV.", "The comparison with measurements had no search of the whole zone, and took every spin–orbit shift from r²SCAN, so it doesn't test how the edges of Bi₂Te₂Se are found here."], "why_null": "Values of hse06_gap_eV, bare_ionisation_energy_eV, bare_electron_affinity_eV, valence_offset_eV, conduction_offset_eV, alignment and interface_dipole_eV that aren't known to be sound are left out."}, "run_times": ["structure search with the learned potential PET-MAD and D3 (30 atoms): 61 s on 16 vCPUs (AMD EPYC).", "r²SCAN+rVV10 potentials and edges of a bulk crystal in our DFT code, 2 runs (5 atoms): 5 to 8 s each on 16 vCPUs (AMD EPYC).", "HSE06 band edges of a bulk crystal in our DFT code, 2 runs (5 atoms): 10 s each on 16 vCPUs (AMD EPYC).", "r²SCAN+rVV10 relaxation of a slab in our DFT code, 3 runs (15 to 30 atoms): 16 to 25 s each on 16 vCPUs (AMD EPYC, Intel Xeon).", "r²SCAN+rVV10 single point of a slab in our DFT code, 3 runs (15 to 30 atoms): 13 to 38 s each on 16 vCPUs (AMD EPYC, Intel Xeon).", "HSE06 band edges of Sb₂Te₃, at listed points and over the zone, in our DFT code (5 atoms): 10 s on 16 vCPUs (AMD EPYC).", "HSE06 band edges of Sb₂Te₃ over the zone, without and with spin–orbit coupling, each started from r²SCAN, in our DFT code (5 atoms): 398 s on 16 vCPUs (Intel Xeon).", "HSE06 band edges of Bi₂Te₂Se, at listed points and over the zone, in our DFT code (5 atoms): 17 s on 16 vCPUs (Intel Xeon).", "HSE06 band edges of Bi₂Te₂Se over the zone, without and with spin–orbit coupling, each started from r²SCAN, in our DFT code (5 atoms): 172 s on 16 vCPUs (Intel Xeon)."]}